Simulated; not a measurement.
{"formula": "Nb4NiSi", "space_group": "I422", "property": "plasma frequency and Fermi velocity", "method": {"name": "r²SCAN", "program": "The DFT code and BoltzTraP2 26.3.1", "known_error": "In our tests on 28 metals, its plasma frequencies missed the measured ones by 13% in the median and were mostly too high, most of all in the magnets Fe and FeSn, at 1.7 and 2.6 times the measured."}, "notes": ["BoltzTraP2 interpolated the bands from 1330 irreducible k-points. The sums over the Fermi surface are at 300 K, without spin–orbit coupling. The plasma frequency is Drude's, unscreened. All electrons are taken to have one mean free path λ, which isn't calculated. Correlations that make electrons heavier are left out."], "caution": "The crystal's structure or ground state is in some doubt; see the notes after the results.", "structure": {"cell": {"a": 6.183, "c": 5.007}, "sites": [["Nb", "8j", 0.3418, 0.8418, 0.25], ["Ni", "2a", 0, 0, 0], ["Si", "2b", 0, 0, 0.5]], "relaxed_in": "r²SCAN", "starting_structure": "a guess, made by putting other elements into another crystal's structure, and relaxing or resizing it with learned potentials"}, "values": {"plasma_frequency_eV": 2.53, "rms_fermi_velocity_1e5_m_per_s": 2.11, "resistivity_times_mean_free_path_1e-16_ohm_m2": 17.6, "lowest_plasma_frequency_eV": 2.46, "highest_plasma_frequency_eV": 2.66, "resistivity_times_mean_free_path_along_best_axis_1e-16_ohm_m2": 16.1, "resistivity_times_mean_free_path_along_worst_axis_1e-16_ohm_m2": 18.5}, "ground_state": {"method": "r²SCAN", "program": "dft", "energy_above_hull_meV_per_atom": 9, "magnetic_order": "none"}, "notes_on_the_results": {"notes": ["The plasma frequency is 2.46 eV in the ab plane and 2.66 along c, with a root mean square of 2.53. On their own k-mesh, these sums have 0.88 states per eV and atom at the Fermi level.", "The resistivity times λ is 18.5 × 10⁻¹⁶ Ω m² in the ab plane and 16.1 along c, with a harmonic mean of 17.6.", "The remaining notes are on the crystal's structure and ground state.", "The crystal lies 9 meV per atom above another structure of this formula, one from our own calculations in space group P4/nbm."]}, "run_times": {"this_property": ["r²SCAN single point with band energies, 5 runs (6 atoms, 8×8×8 k-mesh): from 12 s (bands at 75 k-points) to 31 s (bands at 320 k-points) on 4 vCPUs (AMD EPYC), summing to 1.9 min.", "r²SCAN single point with band energies, 2 runs (6 atoms, 8×8×8 k-mesh): 10 s (bands at 480 k-points) and 19 s (bands at 1,330 k-points) on 16 vCPUs (AMD EPYC).", "BoltzTraP2, band interpolation and Boltzmann transport, 4 runs (6 atoms, 5 bands): from 4 s (75 irreducible k-points) to 14 s (1,330 irreducible k-points) on 4 vCPUs (AMD EPYC), summing to 27 s.", "Together these used 17 vCPU-minutes."]}}